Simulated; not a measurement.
{"material": "amorphous Si₈₂Sr₁₂Mg₆ oxide", "family": "silicate, aluminate and oxynitride glasses", "design": {"Al": 0, "Mg": 6, "Sr": 12, "La": 0, "Y": 0, "Sc": 0, "Ta": 0, "Ti": 0, "nitrogen": 0}, "nominal_atomic_percent": {"Si": 29.08, "Sr": 4.25, "Mg": 2.13, "O": 64.54}, "method": "One small cell of this glass, which a learned potential quenched from the melt. r²SCAN in the DFT code relaxed the atoms without spin, in a cell whose volume the potential had set, and HSE06 was run on the result. A gap lies between a cell's highest filled and lowest empty levels at Γ, so tail and defect states count. The formation energy is from the elements' crystals and O₂ and N₂ molecules, with no correction. The quench is many orders of magnitude faster than any real melt's, and the glass has no hydrogen or pores, so a deposited film may be denser or lighter. This composition may crystallise or unmix when it is really melted.", "check_against_measurements": "None of these values has been checked against measurements.", "atoms_in_the_cell": {"Mg": 2, "O": 51, "Si": 23, "Sr": 3}, "shows_crystalline_order": false, "formation_energy_ev_per_atom": -2.975, "r2scan_gap_ev": 4.609, "hse06_gap_ev": 5.659, "relaxation": {"converged": true, "steps": 8, "energy_change_ev": -0.141, "largest_force_left_ev_per_angstrom": 0.052}, "structure_from_the_learned_potential": {"cubic_cell_side_angstrom": 10.575, "positions_angstrom": {"Mg": [[10.116, 10.295, 3.186], [4.997, 1.339, 1.074]], "O": [[0.257, 5.864, 7.844], [0.788, 9.075, 2.364], [4.686, 5.489, 9.393], [4.35, 3.665, 2.703], [1.935, 6.914, 3.173], [4.402, 6.529, 4.227], [9.319, 1.628, 10.563], [9.644, 9.613, 7.249], [8.629, 10.492, 1.999], [9.823, 7.34, 3.545], [2.395, 7.374, 7.06], [0.219, 3.641, 3.426], [8.89, 1.678, 7.927], [6.989, 2.612, 6.384], [2.159, 6.175, 9.421], [0.091, 6.903, 1.092], [8.181, 3.039, 3.388], [4.77, 1.173, 3.046], [8.987, 10.128, 4.744], [2.059, 3.155, 1.507], [3.39, 5.468, 1.053], [4.683, 2.601, 5.261], [4.855, 3.391, 7.825], [4.066, 8.409, 2.429], [6.71, 3.725, 9.702], [1.773, 9.897, 6.902], [7.851, 10.15, 10.0], [4.262, 3.151, 0.037], [6.147, 8.603, 0.722], [8.245, 5.912, 1.669], [6.874, 1.486, 1.034], [4.37, 9.298, 7.079], [8.744, 4.305, 7.611], [4.057, 10.311, 0.564], [2.467, 2.362, 3.971], [5.776, 7.294, 6.372], [0.479, 0.503, 8.927], [5.814, 4.861, 5.726], [8.767, 7.642, 5.833], [9.509, 2.754, 5.615], [0.804, 8.413, 8.831], [7.082, 6.659, 4.163], [9.15, 5.173, 4.784], [8.439, 7.643, 10.207], [7.045, 9.603, 6.411], [0.15, 3.245, 8.937], [9.497, 5.254, 10.028], [0.644, 1.168, 2.466], [6.381, 8.443, 8.665], [3.796, 7.814, 10.467], [3.039, 8.682, 4.857]], "Si": [[4.548, 8.819, 0.933], [9.372, 3.661, 4.24], [0.508, 9.753, 7.916], [5.212, 3.932, 9.352], [10.002, 1.781, 9.084], [8.147, 0.597, 0.651], [9.977, 4.699, 8.596], [3.338, 7.618, 3.648], [1.287, 2.561, 2.863], [8.632, 9.256, 6.028], [4.071, 2.41, 3.774], [0.525, 7.512, 2.549], [3.539, 6.257, 10.214], [1.378, 6.959, 8.269], [3.493, 3.9, 1.334], [5.556, 3.414, 6.356], [8.512, 2.867, 6.891], [9.17, 6.482, 0.529], [2.929, 8.813, 6.466], [5.77, 6.335, 5.081], [5.894, 8.685, 7.15], [8.69, 6.687, 4.503], [7.2, 8.664, 10.045]], "Sr": [[1.596, 10.419, 0.633], [7.999, 3.693, 1.053], [7.132, 0.956, 3.896]]}}, "structure_relaxed_by_dft": {"cubic_cell_side_angstrom": 10.575, "positions_angstrom": {"Mg": [[10.129, 10.296, 3.232], [5.017, 1.326, 1.022]], "O": [[0.284, 5.843, 7.839], [0.855, 9.112, 2.425], [4.704, 5.478, 9.422], [4.348, 3.686, 2.711], [1.935, 6.908, 3.164], [4.404, 6.526, 4.182], [9.339, 1.58, 10.542], [9.638, 9.608, 7.235], [8.736, 10.389, 1.918], [9.823, 7.393, 3.532], [2.427, 7.356, 7.079], [0.229, 3.695, 3.445], [8.901, 1.682, 7.894], [6.994, 2.679, 6.432], [2.155, 6.163, 9.44], [0.1, 6.99, 1.085], [8.219, 3.013, 3.368], [4.742, 1.195, 2.989], [8.932, 10.154, 4.754], [2.067, 3.126, 1.542], [3.357, 5.459, 1.057], [4.74, 2.564, 5.238], [4.814, 3.443, 7.794], [4.054, 8.437, 2.435], [6.692, 3.644, 9.678], [1.764, 9.866, 6.872], [7.812, 10.136, 9.956], [4.268, 3.148, 0.055], [6.127, 8.648, 0.741], [8.323, 5.887, 1.718], [6.91, 1.412, 1.095], [4.366, 9.287, 7.106], [8.759, 4.317, 7.649], [4.006, 10.315, 0.558], [2.477, 2.395, 4.017], [5.733, 7.28, 6.356], [0.484, 0.489, 8.895], [5.806, 4.86, 5.665], [8.762, 7.649, 5.804], [9.513, 2.795, 5.618], [0.792, 8.393, 8.799], [7.069, 6.698, 4.142], [9.112, 5.19, 4.763], [8.408, 7.636, 10.259], [7.035, 9.567, 6.461], [0.136, 3.236, 8.968], [9.518, 5.278, 10.052], [0.615, 1.214, 2.546], [6.332, 8.369, 8.699], [3.799, 7.806, 10.478], [3.046, 8.659, 4.866]], "Si": [[4.522, 8.838, 0.933], [9.369, 3.68, 4.236], [0.502, 9.733, 7.893], [5.21, 3.922, 9.332], [9.997, 1.764, 9.06], [8.177, 0.536, 0.629], [9.99, 4.708, 8.624], [3.331, 7.615, 3.634], [1.287, 2.593, 2.923], [8.607, 9.251, 6.023], [4.076, 2.419, 3.768], [0.541, 7.554, 2.553], [3.544, 6.248, 10.23], [1.396, 6.943, 8.268], [3.488, 3.893, 1.348], [5.553, 3.428, 6.34], [8.523, 2.902, 6.892], [9.188, 6.499, 0.57], [2.941, 8.792, 6.468], [5.766, 6.344, 5.045], [5.881, 8.647, 7.174], [8.683, 6.705, 4.463], [7.176, 8.647, 10.058]], "Sr": [[1.54, 10.52, 0.696], [8.008, 3.694, 1.044], [7.124, 0.919, 3.726]]}}, "run_times": ["a learned potential's quench at 7 K/ps in LAMMPS, 4 melts to a run, 4 runs (400 to 401 atoms): 2,889 to 4,372 s each on 4 vCPUs (AMD EPYC, Intel Xeon).", "a learned potential's quench of 6 small cells in LAMMPS (79 atoms): 186 s on 4 vCPUs (Intel Xeon).", "r²SCAN relaxation, 6 runs (79 atoms): 33 to 60 s each on 16 vCPUs (AMD EPYC).", "r²SCAN single point, 6 runs (79 atoms): 9 to 12 s each on 16 vCPUs (AMD EPYC, Intel Xeon).", "HSE06 single point, 6 runs (79 atoms): 16 to 25 s each on 16 vCPUs (AMD EPYC)."]}